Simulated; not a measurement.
{"material": "F-43m ScAuSn(110) on Pa-3 PtP₂(110)", "family": "junctions of semiconductors and insulators", "design": {"substrate": "PtP2", "film": "ScAuSn", "fit": 1}, "method": "One abrupt interface between two stoichiometric slabs in vacuum, at 0 K, with the film strained to the substrate. Indices are on the axes of each space group's standard setting. Each crystal was relaxed beforehand in r²SCAN+rVV10 in VASP. The learned potential PET-MAD ranked its faces and endings, and with D3 chose the arrangement, and but for magnetic metals and some other magnets set the film's thinning and inner displacements and each slab's far face, which DFT holds as they are. r²SCAN+rVV10 in our DFT code (PAW, 480 eV, dipole correction) relaxed up to 6 Å on each side of the interface, and the same atoms of each slab alone, for up to three pairs of endings. The values are those of the pair with the highest work of separation less the cost of its two cuts, which is the potential's less what the bare slabs gain in DFT. Band edges are those of the unstrained bulk crystals in HSE06, plus any spin–orbit shift from r²SCAN in VASP, lined up by the atoms' potentials in each slab's middle, and followed to the interface along any field there.", "check_against_measurements": {"summary": "The valence offsets were compared with published measurements on 103 pairs, whatever face was measured, and the conduction offsets on 40, many of them derived from measured gaps. They were 0.91 and 0.93 eV off (root mean square). Half of the valence offsets were within 0.38 eV, but 19 missed by over 1 eV, and the worst by 3.9 eV. Sorted afterwards, those with a face that is said to be made neutral by a partly filled plane, or with a warning of a field, did no better than predicting no change, and those with a gap of over 6 eV were about 1.2 eV off. The work and the dipole are unchecked. About a fifth of the library was added after this comparison: most of its magnets, ordered alloys and semimetals, every crystal of over 24 atoms, and those with Pr, Nd or a noble gas.", "properties": {"valence offset": {"bar": "missed, with a mean error in a change of 0.92 eV, against a bar of 0.35 and 1.76 for predicting no change", "least_change_taken_as_resolved": "0.95 eV"}, "conduction offset": {"bar": "missed, with a mean error in a change of 0.70 eV, against a bar of 0.35 and 1.42 for predicting no change", "least_change_taken_as_resolved": "0.95 eV"}}}, "known_limit": "Our DFT code often warns that a k-mesh, which is shifted off Γ, lacks the crystal's symmetry. For 107 bulk crystals with that warning, the HSE06 gaps were within 0.1 eV of VASP's. Its effect on the slabs is untested.", "warnings": ["Nothing tests how far the two crystals would react in time, or whether this interface could be grown. Other faces, endings or oxygen contents can give very different values."], "caution": "Some of these results are doubtful; see the notes after them.", "substrate": {"formula": "PtP2", "space_group": "Pa-3", "lattice_lengths_A": [5.713, 5.713, 5.713], "face": "(110)", "cells_in_the_ending": 1, "outer_planes_before_relaxing": "P, Pt₂P₂ at 0.9 Å, P₂ at 1.9 Å, Pt₂P₂ at 2.9 Å (the cut goes through a plane of P₂, and leaves it partly filled, with P)", "on_the_relaxed_bare_face": "each element's outermost atom lies at a depth of 0.0 Å for P and 1.0 Å for Pt", "hse06_gap_eV": 1.76, "r2scan_rvv10_gap_without_spin_orbit_coupling_eV": 1.41, "spin_orbit_coupling_included": true, "bare_ionisation_energy_eV": 5.85, "bare_electron_affinity_eV": 4.09}, "film": {"formula": "ScAuSn", "space_group": "F-43m", "lattice_lengths_A": [6.45, 6.45, 6.45], "face": "(110)", "cells_in_the_ending": 1, "outer_planes_before_relaxing": "ScAuSn, ScAuSn at 2.3 Å", "on_the_relaxed_bare_face": "each element's outermost atom lies at a depth of 0.0 Å for Sn, 0.3 Å for Sc and 0.3 Å for Au", "note": "The lattice lengths are the unstrained crystal's, and the bare levels the strained film's.", "hse06_gap_eV": 0.16, "r2scan_rvv10_gap_without_spin_orbit_coupling_eV": 0.22, "spin_orbit_coupling_included": true, "bare_ionisation_energy_eV": 4.17, "bare_electron_affinity_eV": 4.02}, "fit": "3 cells of ScAuSn(110) on 2 of PtP₂(110), with [1-1-2] along [1-10], in 92.3 Å² and 222 atoms; the film is strained by +2.3% and +2.3% in the plane and −1.6% along its normal", "values": {"valence_offset_eV": 0.73, "conduction_offset_eV": -0.87, "work_of_separation_J_per_m2": 2.38, "shortest_distance_across_A": 2.42, "interface_dipole_eV": -0.95, "alignment": "straddling (type I), with the lower conduction edge in ScAuSn and the higher valence edge in ScAuSn"}, "standard_errors": {}, "definitions": {"valence_offset_eV": "The film's valence edge less the substrate's.", "conduction_offset_eV": "The film's conduction edge less the substrate's.", "work_of_separation_J_per_m2": "The energy to part the interface into two relaxed slabs, with the film still strained.", "shortest_distance_across_A": "The shortest distance between an atom of the substrate and one of the film.", "interface_dipole_eV": "How far joining raises the film's levels against the substrate's, from where a common vacuum level puts them."}, "search": ["the learned potential PET-MAD, with D3's dispersion, relaxed 32 placings, and has a work of separation of 2.57 J/m² for this one", "PtP₂ ends, before relaxing and in one cell of its face, in P, Pt₂P₂ at 0.9 Å, P₂ at 1.9 Å, Pt₂P₂ at 2.9 Å (the cut goes through a plane of P₂, and leaves it partly filled, with P)", "ScAuSn ends, before relaxing and in one cell of its face, in ScAuSn, ScAuSn at 2.3 Å"], "other_endings": [], "bonding": "shortest distance across 2.42 Å (Au–P, the film's atom first); contacts within 1.17 times their covalent radii and 0.7 Å of both atoms' shortest: Au–P 4.3 per nm² at 2.42–2.73 Å, Sc–P 6.5 per nm² at 2.53–3.12 Å, Sn–Pt 4.3 per nm² at 2.73–3.01 Å, Au–Pt 2.2 per nm² at 2.75–2.83 Å, Sc–Pt 4.3 per nm² at 2.76–2.86 Å, Sn–P 2.2 per nm² at 2.82–2.87 Å", "structure": {"cell_A": [[0.0, 8.079, 0.0], [-11.426, 0.0, 0.0], [0.0, 0.0, 57.6]], "symbols": "P Pt Pt P P P P Pt Pt P P P P Pt Pt P P P P Pt Pt P P P P Pt Pt P P P P Pt Pt P P P P Pt Pt P P P P Pt Pt P P P P Pt Pt P P P P Pt Pt P P P P Pt Pt P P P P Pt Pt P P P P Pt Pt P P P P Pt Pt P P P P Pt Pt P P P P Pt Pt P P P P Pt Pt P P P P Pt Pt P P P P Pt Pt P P P P Pt Pt P P P P Pt Pt P P P P Pt Pt P P P Sc Au Sn Sc Au Sn Sc Au Sn Sc Au Sn Sc Au Sn Sc Au Sn Sc Au Sn Sc Au Sn Sc Au Sn Sc Au Sn Sc Au Sn Sc Au Sn Sc Au Sn Sc Au Sn Sc Au Sn Sc Au Sn Sc Au Sn Sc Au Sn Sc Au Sn Sc Au Sn Sc Au Sn Sc Au Sn Sc Au Sn Sc Au Sn Sc Au Sn Sc Au Sn Sc Au Sn Sc Au Sn Sc Au Sn Sc Au Sn", "substrate_atoms": 132, "positions_from_the_learned_potential_A": [[-2.16, 0.91, 7.03], [-5.67, 3.97, 8.03], [-5.82, 0.21, 8.0], [-3.5, 4.77, 7.74], [-2.12, 3.02, 7.97], [-3.52, 0.08, 8.64], [-0.63, 6.11, 8.81], [-2.87, 2.01, 10.01], [-2.84, 6.04, 9.76], [-0.65, 1.16, 9.98], [-5.05, 2.87, 9.91], [-5.1, 6.07, 10.65], [-2.23, 4.07, 11.0], [-5.71, 8.06, 11.9], [-5.72, 4.06, 11.88], [-3.5, 0.84, 11.94], [-2.24, 7.16, 11.86], [-3.48, 4.04, 12.78], [-0.63, 2.02, 13.02], [-2.86, 6.06, 13.91], [-2.86, 2.02, 13.91], [-0.63, 5.17, 13.91], [-5.08, 6.95, 13.91], [-5.08, 2.02, 14.8], [-2.23, 0.0, 15.04], [-5.71, 4.04, 15.93], [-5.71, 0.0, 15.93], [-3.48, 4.93, 15.93], [-2.23, 3.15, 15.93], [-3.48, 0.0, 16.82], [-0.63, 6.06, 17.06], [-2.86, 2.02, 17.95], [-2.86, 6.06, 17.95], [-0.63, 1.13, 17.95], [-5.08, 2.91, 17.95], [-5.08, 6.06, 18.84], [-2.23, 4.04, 19.08], [-5.71, 0.0, 19.97], [-5.71, 4.04, 19.97], [-3.48, 0.89, 19.97], [-2.23, 7.19, 19.97], [-3.48, 4.04, 20.86], [-0.63, 2.02, 21.1], [-2.86, 6.06, 21.99], [-2.86, 2.02, 21.99], [-0.63, 5.17, 21.99], [-5.08, 6.95, 21.99], [-5.08, 2.02, 22.88], [-2.23, 0.0, 23.12], [-5.72, 4.04, 24.0], [-5.72, 8.07, 24.01], [-3.49, 4.93, 24.01], [-2.22, 3.16, 23.98], [-3.49, 8.05, 24.88], [-0.63, 6.07, 25.13], [-2.87, 2.01, 25.95], [-2.86, 6.04, 26.04], [-0.62, 1.17, 26.02], [-5.11, 2.89, 25.99], [-5.07, 6.01, 26.96], [-2.24, 4.01, 27.14], [-5.68, 8.02, 28.05], [-5.68, 3.97, 28.04], [-3.55, 0.92, 27.96], [-2.16, 7.3, 28.05], [-3.54, 3.38, 28.81], [-7.87, 0.91, 7.03], [-11.38, 3.97, 8.03], [-0.11, 0.21, 8.0], [-9.22, 4.77, 7.74], [-7.84, 3.02, 7.97], [-9.23, 0.08, 8.64], [-6.35, 6.11, 8.81], [-8.58, 2.01, 10.01], [-8.55, 6.04, 9.76], [-6.37, 1.16, 9.98], [-10.76, 2.87, 9.91], [-10.81, 6.07, 10.65], [-7.95, 4.07, 11.0], [-0.0, 8.06, 11.9], [-0.0, 4.06, 11.88], [-9.21, 0.84, 11.94], [-7.95, 7.16, 11.86], [-9.2, 4.04, 12.78], [-6.34, 2.02, 13.02], [-8.57, 6.06, 13.91], [-8.57, 2.02, 13.91], [-6.34, 5.17, 13.91], [-10.8, 6.95, 13.91], [-10.8, 2.02, 14.8], [-7.94, 0.0, 15.04], [0.0, 4.04, 15.93], [0.0, 0.0, 15.93], [-9.2, 4.93, 15.93], [-7.94, 3.15, 15.93], [-9.2, 0.0, 16.82], [-6.34, 6.06, 17.06], [-8.57, 2.02, 17.95], [-8.57, 6.06, 17.95], [-6.34, 1.13, 17.95], [-10.8, 2.91, 17.95], [-10.8, 6.06, 18.84], [-7.94, 4.04, 19.08], [0.0, 0.0, 19.97], [0.0, 4.04, 19.97], [-9.2, 0.89, 19.97], [-7.94, 7.19, 19.97], [-9.2, 4.04, 20.86], [-6.34, 2.02, 21.1], [-8.57, 6.06, 21.99], [-8.57, 2.02, 21.99], [-6.34, 5.17, 21.99], [-10.8, 6.95, 21.99], [-10.8, 2.02, 22.88], [-7.94, 0.0, 23.12], [-0.0, 4.04, 24.0], [-11.42, 0.01, 24.0], [-9.2, 4.93, 24.02], [-7.94, 3.16, 24.0], [-9.19, 0.01, 24.9], [-6.34, 6.04, 25.17], [-8.57, 2.04, 26.02], [-8.57, 6.06, 26.04], [-6.36, 1.12, 26.04], [-10.8, 2.95, 26.03], [-10.79, 6.06, 26.89], [-7.97, 4.05, 27.26], [-11.4, 0.03, 27.94], [-0.1, 4.06, 28.01], [-9.21, 0.94, 27.99], [-7.9, 7.23, 28.07], [-9.41, 4.08, 28.99], [-3.76, 3.36, 50.26], [-0.91, 3.37, 50.32], [-5.7, 6.1, 50.57], [-3.8, 7.44, 48.17], [-4.79, 4.81, 48.14], [-1.94, 4.82, 48.15], [-3.8, 3.42, 45.91], [-0.96, 3.44, 45.91], [-5.73, 6.15, 45.91], [-7.61, 4.76, 43.66], [-4.77, 4.78, 43.66], [-1.92, 4.8, 43.66], [-3.8, 3.42, 41.42], [-4.77, 0.74, 41.42], [-5.73, 6.15, 41.42], [-3.8, 7.46, 39.17], [-4.77, 4.78, 39.17], [-5.73, 2.11, 39.17], [-3.8, 3.42, 36.93], [-0.96, 3.44, 36.93], [-5.73, 6.15, 36.93], [-3.8, 7.46, 34.68], [-4.77, 4.78, 34.68], [-1.92, 4.8, 34.68], [-3.74, 3.42, 32.47], [-0.92, 3.36, 32.44], [-5.71, 6.24, 32.48], [-3.82, 7.53, 30.15], [-4.6, 4.92, 30.38], [-1.58, 4.82, 30.2], [-7.57, 0.66, 50.26], [-4.71, 0.68, 50.32], [-9.51, 3.41, 50.57], [-7.6, 4.75, 48.17], [-8.6, 2.11, 48.14], [-5.75, 2.13, 48.15], [-7.61, 0.73, 45.91], [-4.77, 0.74, 45.91], [-9.54, 3.45, 45.91], [-11.42, 2.07, 43.66], [-8.57, 2.09, 43.66], [-5.73, 2.11, 43.66], [-7.61, 0.73, 41.42], [-8.57, 6.13, 41.42], [-9.54, 3.45, 41.42], [-7.61, 4.76, 39.17], [-8.57, 2.09, 39.17], [-9.54, 7.49, 39.17], [-7.61, 0.73, 36.93], [-4.77, 0.74, 36.93], [-9.54, 3.45, 36.93], [-7.61, 4.76, 34.68], [-8.57, 2.09, 34.68], [-5.73, 2.11, 34.68], [-7.62, 0.74, 32.44], [-4.82, 0.87, 32.35], [-9.53, 3.42, 32.44], [-7.4, 5.3, 29.89], [-8.84, 2.01, 30.22], [-6.14, 1.89, 29.88], [-11.38, 6.05, 50.26], [-8.52, 6.06, 50.32], [-1.89, 0.72, 50.57], [-11.41, 2.06, 48.17], [-0.98, 7.5, 48.14], [-9.56, 7.52, 48.15], [-11.42, 6.11, 45.91], [-8.57, 6.13, 45.91], [-1.92, 0.76, 45.91], [-3.8, 7.46, 43.66], [-0.96, 7.48, 43.66], [-9.54, 7.49, 43.66], [-11.42, 6.11, 41.42], [-0.96, 3.44, 41.42], [-1.92, 0.76, 41.42], [-11.42, 2.07, 39.17], [-0.96, 7.48, 39.17], [-1.92, 4.8, 39.17], [-11.42, 6.11, 36.93], [-8.57, 6.13, 36.93], [-1.92, 0.76, 36.93], [-11.42, 2.07, 34.68], [-0.96, 7.48, 34.68], [-9.54, 7.49, 34.68], [-11.36, 5.99, 32.62], [-8.52, 6.06, 32.46], [-1.98, 0.79, 32.47], [-0.16, 2.06, 29.89], [-0.95, 7.41, 30.49], [-9.66, 7.38, 30.3]], "relaxed_positions_A": [[-2.16, 0.91, 7.03], [-5.67, 3.97, 8.03], [-5.82, 0.21, 8.0], [-3.5, 4.77, 7.74], [-2.12, 3.02, 7.97], [-3.52, 0.08, 8.64], [-0.63, 6.11, 8.81], [-2.87, 2.01, 10.01], [-2.84, 6.04, 9.76], [-0.65, 1.16, 9.98], [-5.05, 2.87, 9.91], [-5.1, 6.07, 10.65], [-2.23, 4.07, 11.0], [-5.71, 8.06, 11.9], [-5.72, 4.06, 11.88], [-3.5, 0.84, 11.94], [-2.24, 7.16, 11.86], [-3.48, 4.04, 12.78], [-0.63, 2.02, 13.02], [-2.86, 6.06, 13.91], [-2.86, 2.02, 13.91], [-0.63, 5.17, 13.91], [-5.08, 6.95, 13.91], [-5.08, 2.02, 14.8], [-2.23, 0.0, 15.04], [-5.71, 4.04, 15.93], [-5.71, 0.0, 15.93], [-3.48, 4.93, 15.93], [-2.23, 3.15, 15.93], [-3.48, 0.0, 16.82], [-0.63, 6.06, 17.06], [-2.86, 2.02, 17.95], [-2.86, 6.06, 17.95], [-0.63, 1.13, 17.95], [-5.08, 2.91, 17.95], [-5.08, 6.06, 18.84], [-2.23, 4.04, 19.08], [-5.71, 0.0, 19.97], [-5.71, 4.04, 19.97], [-3.48, 0.89, 19.97], [-2.23, 7.19, 19.97], [-3.48, 4.04, 20.86], [-0.63, 2.02, 21.1], [-2.86, 6.06, 21.99], [-2.86, 2.02, 21.99], [-0.63, 5.17, 21.99], [-5.08, 6.95, 21.99], [-5.08, 2.02, 22.88], [-2.23, 0.0, 23.12], [-5.72, 4.04, 24.0], [-5.72, 8.07, 24.01], [-3.49, 4.93, 24.01], [-2.23, 3.15, 23.99], [-3.49, 8.05, 24.89], [-0.62, 6.06, 25.15], [-2.88, 2.0, 25.96], [-2.85, 6.03, 26.04], [-0.63, 1.17, 26.03], [-5.12, 2.88, 26.0], [-5.05, 6.02, 26.98], [-2.26, 3.99, 27.15], [-5.65, 8.02, 28.1], [-5.7, 3.98, 28.04], [-3.49, 0.93, 28.01], [-2.15, 7.29, 28.04], [-3.57, 3.43, 28.82], [-7.87, 0.91, 7.03], [-11.38, 3.97, 8.03], [-0.11, 0.21, 8.0], [-9.22, 4.77, 7.74], [-7.84, 3.02, 7.97], [-9.23, 0.08, 8.64], [-6.35, 6.11, 8.81], [-8.58, 2.01, 10.01], [-8.55, 6.04, 9.76], [-6.37, 1.16, 9.98], [-10.76, 2.87, 9.91], [-10.81, 6.07, 10.65], [-7.95, 4.07, 11.0], [-0.0, 8.06, 11.9], [-0.0, 4.06, 11.88], [-9.21, 0.84, 11.94], [-7.95, 7.16, 11.86], [-9.2, 4.04, 12.78], [-6.34, 2.02, 13.02], [-8.57, 6.06, 13.91], [-8.57, 2.02, 13.91], [-6.34, 5.17, 13.91], [-10.8, 6.95, 13.91], [-10.8, 2.02, 14.8], [-7.94, 0.0, 15.04], [0.0, 4.04, 15.93], [0.0, 0.0, 15.93], [-9.2, 4.93, 15.93], [-7.94, 3.15, 15.93], [-9.2, 0.0, 16.82], [-6.34, 6.06, 17.06], [-8.57, 2.02, 17.95], [-8.57, 6.06, 17.95], [-6.34, 1.13, 17.95], [-10.8, 2.91, 17.95], [-10.8, 6.06, 18.84], [-7.94, 4.04, 19.08], [0.0, 0.0, 19.97], [0.0, 4.04, 19.97], [-9.2, 0.89, 19.97], [-7.94, 7.19, 19.97], [-9.2, 4.04, 20.86], [-6.34, 2.02, 21.1], [-8.57, 6.06, 21.99], [-8.57, 2.02, 21.99], [-6.34, 5.17, 21.99], [-10.8, 6.95, 21.99], [-10.8, 2.02, 22.88], [-7.94, 0.0, 23.12], [-0.0, 4.04, 24.0], [-11.43, 0.0, 24.01], [-9.19, 4.94, 24.02], [-7.94, 3.16, 24.01], [-9.19, 0.01, 24.9], [-6.32, 6.05, 25.18], [-8.57, 2.05, 26.02], [-8.56, 6.06, 26.05], [-6.37, 1.11, 26.05], [-10.81, 2.94, 26.04], [-10.77, 6.07, 26.92], [-7.98, 4.04, 27.27], [-11.39, 0.06, 27.95], [-0.13, 4.06, 28.02], [-9.21, 0.95, 28.0], [-7.88, 7.27, 28.06], [-9.43, 4.09, 28.99], [-3.76, 3.37, 50.28], [-0.9, 3.39, 50.34], [-5.69, 6.12, 50.58], [-3.79, 7.46, 48.18], [-4.78, 4.82, 48.15], [-1.94, 4.84, 48.16], [-3.8, 3.44, 45.92], [-0.95, 3.45, 45.92], [-5.73, 6.16, 45.92], [-7.61, 4.78, 43.68], [-4.76, 4.8, 43.68], [-1.92, 4.82, 43.68], [-3.8, 3.44, 41.43], [-4.76, 0.76, 41.43], [-5.73, 6.16, 41.43], [-3.8, 7.48, 39.19], [-4.76, 4.8, 39.19], [-5.73, 2.12, 39.19], [-3.8, 3.44, 36.94], [-0.95, 3.45, 36.94], [-5.73, 6.16, 36.94], [-3.8, 7.48, 34.7], [-4.76, 4.8, 34.7], [-1.92, 4.82, 34.7], [-3.75, 3.45, 32.43], [-0.94, 3.4, 32.48], [-5.71, 6.25, 32.5], [-3.81, 7.57, 30.15], [-4.61, 4.99, 30.35], [-1.55, 4.81, 30.22], [-7.56, 0.68, 50.28], [-4.71, 0.69, 50.34], [-9.5, 3.43, 50.58], [-7.6, 4.77, 48.18], [-8.59, 2.13, 48.15], [-5.75, 2.15, 48.16], [-7.61, 0.74, 45.92], [-4.76, 0.76, 45.92], [-9.54, 3.47, 45.92], [-11.42, 2.09, 43.68], [-8.57, 2.11, 43.68], [-5.73, 2.12, 43.68], [-7.61, 0.74, 41.43], [-8.57, 6.15, 41.43], [-9.54, 3.47, 41.43], [-7.61, 4.78, 39.19], [-8.57, 2.11, 39.19], [-9.54, 7.51, 39.19], [-7.61, 0.74, 36.94], [-4.76, 0.76, 36.94], [-9.54, 3.47, 36.94], [-7.61, 4.78, 34.7], [-8.57, 2.11, 34.7], [-5.73, 2.12, 34.7], [-7.62, 0.78, 32.43], [-4.79, 0.86, 32.41], [-9.54, 3.44, 32.45], [-7.42, 5.34, 29.88], [-8.85, 2.03, 30.22], [-6.12, 1.91, 29.95], [-11.37, 6.07, 50.28], [-8.52, 6.08, 50.34], [-1.89, 0.73, 50.58], [-11.41, 2.08, 48.18], [-0.97, 7.52, 48.15], [-9.56, 7.53, 48.16], [-11.42, 6.13, 45.92], [-8.57, 6.15, 45.92], [-1.92, 0.78, 45.92], [-3.8, 7.48, 43.68], [-0.95, 7.49, 43.68], [-9.54, 7.51, 43.68], [-11.42, 6.13, 41.43], [-0.95, 3.45, 41.43], [-1.92, 0.78, 41.43], [-11.42, 2.09, 39.19], [-0.95, 7.49, 39.19], [-1.92, 4.82, 39.19], [-11.42, 6.13, 36.94], [-8.57, 6.15, 36.94], [-1.92, 0.78, 36.94], [-11.42, 2.09, 34.7], [-0.95, 7.49, 34.7], [-9.54, 7.51, 34.7], [-11.38, 6.02, 32.61], [-8.52, 6.11, 32.48], [-1.95, 0.82, 32.5], [-0.18, 2.05, 29.91], [-0.97, 7.43, 30.49], [-9.67, 7.4, 30.32]], "largest_force_eV_per_A": 0.021}, "notes_on_the_results": {"warnings": ["Alone, the slab of PtP₂ has states deep in its gap, as a face that isn't fully reconstructed does. Its bare levels, the dipole and the work may therefore be far from a real surface's, and so may the line-up where the crystals hardly bond.", "The joined cell has next to no gap in r²SCAN, so the offsets depend on how the states there are filled."]}, "run_times": ["structure search with the learned potential PET-MAD and D3 (222 atoms): 422 s on 16 vCPUs (AMD EPYC).", "r²SCAN+rVV10 potentials and edges of a bulk crystal in our DFT code, 2 runs (3 to 12 atoms): 4 s each on 16 vCPUs (AMD EPYC).", "HSE06 band edges of a bulk crystal in our DFT code, 2 runs (3 to 12 atoms): 7 to 10 s each on 16 vCPUs (AMD EPYC).", "r²SCAN+rVV10 relaxation of a slab in our DFT code, 3 runs (90 to 222 atoms): 136 to 698 s each on 16 vCPUs (AMD EPYC).", "r²SCAN+rVV10 single point of a slab in our DFT code, 3 runs (90 to 222 atoms): 86 to 749 s each on 16 vCPUs (AMD EPYC, Intel Xeon)."]}